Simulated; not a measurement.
{"formula": "PdGe4", "space_group": "P4/nbm", "property": "Bader charges", "method": {"name": "r²SCAN+rVV10, with Bader's analysis of the density", "program": "our DFT code", "known_error": "In our tests on over 100 crystals, our DFT code's and VASP's mean charges of an element differed by 0.01 e in the median, and by about 0.3 e at most, in perchlorates, where our DFT code's match a calculation with all the electrons."}, "notes": ["A Bader charge is not an oxidation state: in a salt it's usually smaller, and in an alloy it also counts how the atoms share the space.", "Our own script averages the atoms' charges, and gives any maximum of the density on a bond between two like atoms of a non-metal or metalloid to those atoms.", "Electrons between the atoms, as in an electride, count as an atom's unless the density has a maximum there."], "caution": "The crystal's structure or ground state is in some doubt; see the notes after the results.", "values": {"mean_charges_e": {"Pd": -0.54, "Ge": 0.13}, "mean_basin_volumes_Å3": {"Pd": 17.7, "Ge": 18.1}}, "structure": {"origin_choice": 2, "cell": {"a": 5.743, "c": 5.47}, "sites": [["Pd", "2a", 0.25, 0.25, 0], ["Ge", "8m", 0.0619, 0.9381, 0.2824]], "relaxed_in": "r²SCAN+rVV10", "starting_structure": "a guess, made by putting other elements into a structure that a learned potential had relaxed, and scaling its cell"}, "ground_state": {"method": "r²SCAN+rVV10", "program": "our DFT code", "energy_above_hull_meV_per_atom": 253, "magnetic_order": "none"}, "notes_on_the_results": {"notes": ["The remaining notes are on the crystal's structure and ground state.", "The crystal's strongest bonds, judged by their lengths, formed layers before its relaxation, and now form a three-dimensional network.", "Another structure of this formula, one built by analogy in space group Ccce, lies 31 meV per atom below the crystal."]}, "run_times": {"this_property": ["Our DFT code, r²SCAN+rVV10 single point with Bader charges (10 atoms, 490 k-points): 33 s on 4 vCPUs (AMD EPYC)."]}}